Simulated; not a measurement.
{"reaction": "WBr5 + HI → WBr4I + HBr", "what": "Protolysis in the gas: the I of HI takes the place of Br on W, and that leaves with its H.", "about": "One reaction of two uncharged molecules in the gas. The first is a precursor for atomic layer or chemical vapour deposition, a fragment of one or the product of its earlier exchanges, and the other a co-reactant, etchant, by-product or radical that it may meet. Such reactions run where doses overlap, and are only analogues of those on a surface. The reaction was listed by rule, so the same pair may react faster in another way, and its molecules may never have been made. Each is taken as a monomer, though some, such as BH3 and many of Al's, dimerise. Formulas show which atoms are joined, and no multiple bonds.", "method": {"program": "PySCF 2.15.1, in Gaussian basis sets with density fitting. Elements beyond Kr have scalar-relativistic core potentials, and lighter ones no relativity.", "search": "The learned potential OrbMol-v2 searched each molecule's shapes, conformers and spins. It sought the path from random guesses with the bonds half made, and by drawing the free molecules together, and followed each saddle down on both sides. Isomers of one complex are taken to interconvert freely.", "structures": "The lowest few forms of each molecule and the lowest path's saddles were relaxed in ωB97X-D3(BJ), in def2-TZVP with def2-SVP on C and H. So were that path's intermediates, and the reactants' complex and the deepest one where the potential binds them by over 34 kJ/mol, in one whole spin. That functional also gave the harmonic vibrations (by finite differences), the dipoles, the Mayer bond orders and the Hirshfeld charges, whose free atoms are spherical, spin-restricted Hartree–Fock ones.", "energies": "Single points on those structures in def2-TZVPD, with no counterpoise correction. ωB97M-V is the main method, and each molecule has the spin that is lowest in it. Open shells are unrestricted, and so is a singlet saddle, pair's complex or molecule with a partly filled d shell, where ωB97X-D3(BJ) finds that lower. Those states were tested for stability only in that functional, from which the others start. The d⁰ molecules of Cr, Ru and Os were tested too, unless a doubt says otherwise, but are taken as open shells only where all four functionals prefer that by 8 kJ/mol or more, since exact exchange favours it. Other singlet molecules are restricted and untested. r²SCAN has no exact exchange, and usually puts barriers too low. Spin–orbit coupling is left out, but for the levels of free O, OH and halogen atoms, which are from separate first-order PBE0 runs in our DFT code.", "CCSD(T)": "On restricted Hartree–Fock orbitals with a frozen core, in def2-TZVPP, plus MP2's change on going to def2-QZVPP. It isn't extrapolated to a complete basis. Transition metals' outer s and p shells, and the d shells of Ga to Br and In to I, are correlated in these valence bases with no counterpoise correction, which overbinds their saddles and complexes (by up to 26 kJ/mol, or 39%, in a few tests in MP2).", "thermal_terms": "Ideal gases at 1 bar, of rigid rotors with unscaled harmonic vibrations, each in one conformer. The entropy of modes under about 100 cm⁻¹ is damped by Grimme's formula. All the methods share these terms.", "rates": "Transition-state theory from the free reactants over each saddle, with Eckart's tunnelling. That is in series with their meeting, as hard spheres 5 Å across, and with the products' parting, by detailed balance with such a meeting (or for a single product, with its falling apart at kT/h). They're forward rates, in the limit of high pressure, with any complex in a steady state. An error of 10 kJ/mol changes one eightfold at 300 °C. The shared entropies' error can be tenfold too, and isn't in the spread."}, "known_errors": ["Against measurements on small molecules, ωB97M-V missed three of our five marks. Its reaction enthalpies are off by 7 kJ/mol on average (8%) in 27 cases with no transition metal, which passed, and by 20 (24%) in 14 with one, which missed. Its 16 rates of abstraction are off threefold on average, which passed. Its 12 other rates are off twentyfold, and their changes between like cases by 106%, which missed. The worst are its only two of transition metals: Ti(NMe2)4 with NH3 is ten million times too slow, for no known reason, and Fe(CO)4 with H2, which changes spin, 20,000 times too fast. Its 20 activation energies are off by 7 kJ/mol (42%), which missed. In that order CCSD(T), which lacks that Ti case, is off by 6%, 16%, elevenfold, eightfold and 21%. Four more cases have no calculated rate. Nearly all the rates are of silanes and germanes, and none is of Mo, W, Ru, Rh or Ir, nor of an exchange between centres, a silylation, an addition to an oxo or a transfer of O.", "In 47 random cases with a rate, most of them small, a separate search from other random starts gave one over ten times higher in 1 (2%), by 300,000 times, and over ten times lower in 2.", "DFT refines only the potential's lowest saddle for a stage, unless that fails. "], "molecules": {"WBr5": {"spin": "doublet", "reacting_bonds": ["W–Br 2.39 Å, order 1.20"], "charges_e": ["W +0.39"], "dipole_D": 1.19, "symmetry_number": 2}, "HI": {"spin": "singlet", "reacting_bonds": ["H–I 1.61 Å, order 0.99"], "dipole_D": 0.51, "symmetry_number": 1}, "WBr4I": {"spin": "doublet", "reacting_bonds": ["W–I 2.56 Å, order 1.30"], "charges_e": ["W +0.35"], "dipole_D": 0.08, "symmetry_number": 2}, "HBr": {"spin": "singlet", "reacting_bonds": ["H–Br 1.42 Å, order 0.99"], "dipole_D": 0.95, "symmetry_number": 1}}, "reaction_enthalpy_at_298_K_kJ_mol": {"ωB97M-V": 3.3, "PW6B95-D3(BJ)": -2.1, "PBE0-D3(BJ)": -1.5, "r²SCAN-D4": 1.5, "CCSD(T)": -3.3, "range": "6.6 kJ/mol, of values near zero", "signs": "differ"}, "of_which_zero_point_kJ_mol": 1.0, "reaction_entropy_at_298_K_J_mol_K": 0.3, "ωB97M-V_reaction_free_energy_at_1_bar_kJ_mol": {"100 °C": 3.3, "200 °C": 3.6, "300 °C": 3.9, "400 °C": 4.3}, "paths": [{"whole_spin": "doublet", "tries": 216, "path": "The lowest found. A lower one may exist.", "stages": [{"saddle_between": "the reactants' complex and the products' complex, by descents in DFT", "imaginary_mode_cm-1": "564i", "enthalpy_over_the_free_reactants_at_298_K_kJ_mol": {"ωB97M-V": 22.2, "PW6B95-D3(BJ)": 6.0, "PBE0-D3(BJ)": 0.5, "r²SCAN-D4": 5.3, "range": "21.7 kJ/mol, 255% of their mean size", "signs": "too near zero to tell"}, "of_which_zero_point_kJ_mol": -3.0, "entropy_at_298_K_J_mol_K": -155.7, "parting": ["W–Br 2.65 Å, order 0.66", "H–I 1.84 Å, order 0.54"], "forming": ["W–I 2.84 Å, order 0.66", "H–Br 1.77 Å, order 0.38"], "charge_on_the_first_reactants_atoms_e": -0.05, "spin_on_them": 0.98, "structure_Å": "W 0.00 0.00 0.00; Br 0.26 -1.19 -2.07; Br 2.34 0.16 0.49; Br -0.76 0.74 2.16; Br -0.18 -2.42 1.06; Br -0.17 2.16 -1.03; I -2.75 -0.62 -0.37; H -1.77 -1.94 0.46"}]}], "rates": {"°C": [100, 200, 300, 400], "log10_rate_constant_cm3_per_molecule_and_s": {"ωB97M-V": [-17.6, -16.8, -16.3, -15.9], "PW6B95-D3(BJ)": [-15.3, -15.0, -14.8, -14.6], "PBE0-D3(BJ)": [-14.5, -14.4, -14.3, -14.2], "r²SCAN-D4": [-15.2, -14.9, -14.7, -14.5], "range": [3.1, 2.4, 2.0, 1.7]}, "ωB97M-V_log10_chance_per_collision": [-7.9, -7.2, -6.7, -6.3], "ωB97M-V_limited_at_300_°C_by": "a saddle", "ωB97M-V_tunnelling_factor_at_the_highest_saddle": [1.2, 1.2, 1.1, 1.1]}, "doubts": ["An open 5d shell has strong spin–orbit coupling, which is left out, and can move these energies by tens of kJ/mol."], "run_times": ["search over shapes, conformers and spins, with the learned potential OrbMol-v2, 4 runs (2 to 6 atoms): 7 to 26 s each on 4 vCPUs (AMD EPYC, Intel Xeon).", "ωB97X-D3(BJ) relaxations and vibrations, and single points in four functionals, in PySCF, 2 runs (6 atoms): 6,955 to 7,452 s each on 16 vCPUs (AMD EPYC).", "ωB97X-D3(BJ) relaxations and vibrations, and single points in four functionals, in PySCF, 2 runs (2 atoms): 10 to 11 s each on 4 vCPUs (AMD EPYC).", "search for a reaction's path, with the learned potential OrbMol-v2, 2 runs (8 atoms): 134 to 226 s each on 16 vCPUs (AMD EPYC).", "ωB97X-D3(BJ) saddle search and vibrations, and single points in four functionals, in PySCF (8 atoms): 8,536 s on 16 vCPUs (AMD EPYC).", "CCSD(T) in a triple-zeta basis, and MP2 in that and a quadruple-zeta one, in PySCF, 2 runs (6 atoms): 10,660 to 14,726 s each on 32 vCPUs (AMD EPYC, Intel Xeon).", "CCSD(T) in a triple-zeta basis, and MP2 in that and a quadruple-zeta one, in PySCF, 2 runs (2 atoms): 5 to 6 s each on 4 vCPUs (AMD EPYC)."]}